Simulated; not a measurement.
{"formula": "Hf3TaB4", "space_group": "Pm", "property": "Bader charges", "method": {"name": "r²SCAN, with Bader's analysis of the density", "program": "our DFT code", "known_error": "In our tests on over 100 crystals, our DFT code's and VASP's mean charges of an element differed by 0.01 e in the median, and by about 0.3 e at most, in perchlorates, where our DFT code's match a calculation with all the electrons."}, "notes": ["Sites are numbered by element in the order of the structure's list, and are given only where an element's atoms differ by 0.05 e or more.", "A Bader charge is not an oxidation state: in a salt it's usually smaller, and in an alloy it also counts how the atoms share the space.", "Our own script averages the atoms' charges, and gives any maximum of the density on a bond between two like atoms of a non-metal or metalloid to those atoms.", "Electrons between the atoms, as in an electride, count as an atom's unless the density has a maximum there.", "The values leave out spin–orbit coupling."], "structure": {"cell": {"a": 4.866, "b": 3.183, "c": 6.426, "beta": 90.68}, "sites": [["Hf", "1a", 0, 0, 0], ["Hf", "1a", 0.2516, 0, 0.4936], ["Hf", "1b", 0.5031, 0.5, 0.8498], ["Ta", "1b", 0.7499, 0.5, 0.3529], ["B", "1a", 0.4796, 0, 0.1472], ["B", "1a", 0.7761, 0, 0.6385], ["B", "1b", 0.2898, 0.5, 0.2029], ["B", "1b", 0.9693, 0.5, 0.6975]], "relaxed_in": "r²SCAN", "starting_structure": "a guess, made by putting other elements into another crystal's structure, and relaxing or resizing it with learned potentials"}, "values": {"mean_charges_e": {"Hf": 1.43, "Ta": 0.89, "B": -1.29}, "charges_of_unlike_sites_e": {"Hf1": 1.46, "Hf2": 1.46, "Hf3": 1.37, "B1": -1.26, "B2": -1.28, "B3": -1.29, "B4": -1.35}, "mean_basin_volumes_Å3": {"Hf": 13.1, "Ta": 15.2, "B": 11.2}}, "ground_state": {"method": "r²SCAN", "program": "our DFT code", "energy_above_hull_meV_per_atom": 12, "magnetic_order": "none"}, "run_times": {"this_property": ["Our DFT code, r²SCAN single point with Bader charges (8 atoms, 864 k-points): 18 s on 16 vCPUs (AMD EPYC)."]}}